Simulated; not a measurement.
{"material": "Pbcn CaB₂O₄(101) on F-43m CdSe(100)", "family": "junctions of semiconductors and insulators", "design": {"substrate": "CdSe F-43m", "film": "CaB2O4", "fit": 1}, "method": "One abrupt interface between two stoichiometric slabs in vacuum, at 0 K, with the film strained to the substrate. Indices are on the axes of each space group's standard setting. Each crystal was relaxed beforehand in r²SCAN+rVV10 in VASP. The learned potential PET-MAD ranked its faces and endings, and with D3 chose the arrangement, and but for magnetic metals and some other magnets set the film's thinning and inner displacements and each slab's far face, which DFT holds as they are. r²SCAN+rVV10 in our DFT code (PAW, 480 eV, dipole correction) relaxed up to 6 Å on each side of the interface, and the same atoms of each slab alone, for up to three pairs of endings. The values are those of the pair with the highest work of separation less the cost of its two cuts, which is the potential's less what the bare slabs gain in DFT. Band edges are those of the unstrained bulk crystals in HSE06, plus any spin–orbit shift from r²SCAN in VASP, lined up by the atoms' potentials in each slab's middle, and followed to the interface along any field there.", "check_against_measurements": {"summary": "The valence offsets were compared with published measurements on 103 pairs, whatever face was measured, and the conduction offsets on 40, many of them derived from measured gaps. They were 0.91 and 0.93 eV off (root mean square). Half of the valence offsets were within 0.38 eV, but 19 missed by over 1 eV, and the worst by 3.9 eV. Sorted afterwards, those with a face that is said to be made neutral by a partly filled plane, or with a warning of a field, did no better than predicting no change, and those with a gap of over 6 eV were about 1.2 eV off. The work and the dipole are unchecked. About a fifth of the library was added after this comparison: most of its magnets, ordered alloys and semimetals, every crystal of over 24 atoms, and those with Pr, Nd or a noble gas.", "properties": {"valence offset": {"bar": "missed, with a mean error in a change of 0.92 eV, against a bar of 0.35 and 1.76 for predicting no change", "least_change_taken_as_resolved": "0.95 eV"}, "conduction offset": {"bar": "missed, with a mean error in a change of 0.70 eV, against a bar of 0.35 and 1.42 for predicting no change", "least_change_taken_as_resolved": "0.95 eV"}}}, "known_limit": "Our DFT code often warns that a k-mesh, which is shifted off Γ, lacks the crystal's symmetry. For 107 bulk crystals with that warning, the HSE06 gaps were within 0.1 eV of VASP's. Its effect on the slabs is untested.", "warnings": ["Only those faces of CaB₂O₄ that have small cells were tried, so it may have one of lower energy.", "Nothing tests how far the two crystals would react in time, or whether this interface could be grown. Other faces, endings or oxygen contents can give very different values."], "caution": "Some of these results are doubtful; see the notes after them.", "substrate": {"formula": "CdSe", "space_group": "F-43m", "lattice_lengths_A": [6.111, 6.111, 6.111], "face": "(100)", "cells_in_the_ending": 2, "outer_planes_before_relaxing": "Cd, Se₂ at 1.5 Å", "on_the_relaxed_bare_face": "each element's outermost atom lies at a depth of 0.0 Å for Cd and 0.1 Å for Se", "hse06_gap_eV": 1.39, "r2scan_rvv10_gap_without_spin_orbit_coupling_eV": 1.01, "spin_orbit_coupling_included": true, "bare_ionisation_energy_eV": 5.83, "bare_electron_affinity_eV": 4.44}, "film": {"formula": "CaB2O4", "space_group": "Pbcn", "lattice_lengths_A": [11.622, 4.276, 6.104], "face": "(101)", "cells_in_the_ending": 1, "outer_planes_before_relaxing": "O, BO at 0.4 Å, BO₂ at 0.9 Å, Ca₂ at 1.4 Å (the cut goes through a plane of BO₂, and leaves it partly filled, with BO)", "on_the_relaxed_bare_face": "each element's outermost atom lies at a depth of 0.0 Å for O, 0.3 Å for B and 1.5 Å for Ca", "note": "The lattice lengths are the unstrained crystal's, and the bare levels the strained film's.", "hse06_gap_eV": 7.22, "r2scan_rvv10_gap_without_spin_orbit_coupling_eV": 5.96, "spin_orbit_coupling_included": false, "bare_ionisation_energy_eV": 8.3, "bare_electron_affinity_eV": 1.08}, "fit": "2 cells of CaB₂O₄(101) on 6 of CdSe(100), with [010] along [01-1], in 112.0 Å² and 292 atoms; the film is strained by +1.0% and −1.2% in the plane and +0.7% along its normal", "values": {"valence_offset_eV": -2.95, "conduction_offset_eV": 2.88, "work_of_separation_J_per_m2": 0.37, "shortest_distance_across_A": 2.26, "interface_dipole_eV": -0.48, "alignment": "straddling (type I), with the lower conduction edge in CdSe and the higher valence edge in CdSe"}, "standard_errors": {}, "definitions": {"valence_offset_eV": "The film's valence edge less the substrate's.", "conduction_offset_eV": "The film's conduction edge less the substrate's.", "work_of_separation_J_per_m2": "The energy to part the interface into two relaxed slabs, with the film still strained.", "shortest_distance_across_A": "The shortest distance between an atom of the substrate and one of the film.", "interface_dipole_eV": "How far joining raises the film's levels against the substrate's, from where a common vacuum level puts them."}, "search": ["the learned potential PET-MAD, with D3's dispersion, relaxed 32 placings of 2 pairs of endings, and has a work of separation of 0.39 J/m² for this one", "CdSe(100) is made neutral by a partly filled outer plane, and ends, before relaxing and in 2 cells of its face, in Cd, Se₂ at 1.5 Å", "CaB₂O₄ ends, before relaxing and in one cell of its face, in O, BO at 0.4 Å, BO₂ at 0.9 Å, Ca₂ at 1.4 Å (the cut goes through a plane of BO₂, and leaves it partly filled, with BO)"], "other_endings": ["in the same DFT with CdSe ending in Se, Cd₂ at 1.5 Å, which ranks 0.14 J/m² behind: valence offset −2.70 eV, conduction offset +3.13 eV, dipole −1.53 eV and work of separation 0.51 J/m², with a bare ionisation energy of 7.13 eV for CdSe and O–Cd nearest across (its joined cell's furthest atom, of Cd, moved 2.39 Å; less sure, for a rearranged joined cell)"], "bonding": "shortest distance across 2.26 Å (O–Cd, the film's atom first); contacts within 1.17 times their covalent radii and 0.7 Å of both atoms' shortest: O–Cd 1.8 per nm² at 2.26–2.32 Å, Ca–Se 1.8 per nm² at 3.22–3.35 Å", "structure": {"cell_A": [[0.0, 8.642, 0.0], [-12.963, -4.321, 0.0], [0.0, 0.0, 56.0]], "symbols": "Cd Se Se Cd Cd Se Se Cd Cd Se Se Cd Cd Se Se Cd Cd Se Se Cd Cd Se Se Cd Cd Se Se Cd Cd Se Se Cd Cd Se Se Cd Cd Se Se Cd Cd Se Se Cd Cd Se Se Cd Cd Se Se Cd Cd Se Se Cd Cd Se Se Cd Cd Se Se Cd Cd Se Se Cd Cd Se Se Cd Cd Se Se Cd Cd Se Se Cd Cd Se Se Cd Cd Se Se Cd Cd Se Se Cd Cd Se Se Cd O O B O O B Ca Ca B O O B O O O O B O O B Ca Ca B O O B O O O O B O O B Ca Ca B O O B O O O O B O O B Ca Ca B O O B O O O O B O O B Ca Ca B O O B O O O O B O O B Ca Ca B O O B O O O O B O O B Ca Ca B O O B O O O O B O O B Ca Ca B O O B O O O O B O O B Ca Ca B O O B O O O O B O O B Ca Ca B O O B O O O O B O O B Ca Ca B O O B O O O O B O O B Ca Ca B O O B O O O O B O O B Ca Ca B O O B O O O O B O O B Ca Ca B O O B O O", "substrate_atoms": 96, "positions_from_the_learned_potential_A": [[-8.65, -0.01, 6.67], [-6.77, 4.32, 6.79], [-10.53, 4.32, 6.79], [-10.81, -2.16, 8.35], [-10.81, 2.16, 8.35], [-8.65, 2.15, 9.9], [-8.65, -2.15, 9.9], [-12.96, 4.32, 11.41], [-8.64, 4.32, 11.41], [-6.48, 4.32, 12.94], [-10.8, 4.32, 12.94], [-6.48, 2.16, 14.47], [-10.8, 2.16, 14.47], [-8.64, 2.16, 16.0], [-8.64, -2.16, 16.0], [-8.64, 0.0, 17.52], [-8.64, 4.32, 17.52], [-6.48, 4.32, 19.05], [-10.8, 4.32, 19.05], [-10.8, -2.16, 20.58], [-10.8, 2.16, 20.58], [-8.64, 2.16, 22.11], [-8.64, -2.16, 22.11], [-8.64, 0.0, 23.64], [-8.64, 4.32, 23.64], [-6.51, 4.39, 25.08], [-10.8, 4.27, 25.22], [-6.64, 2.25, 26.61], [-6.63, -2.09, 26.61], [-8.62, 1.99, 28.32], [-8.63, -1.76, 28.28], [-8.6, 4.44, 28.8], [-0.01, 8.64, 6.67], [-11.09, -0.0, 6.79], [-1.88, 4.32, 6.79], [-2.16, 6.48, 8.35], [-2.17, 2.16, 8.35], [-0.0, 2.15, 9.9], [-0.01, 6.5, 9.9], [-4.32, 4.32, 11.41], [-12.96, -0.0, 11.41], [-10.8, -0.0, 12.94], [-2.16, 4.32, 12.94], [-10.8, -2.16, 14.47], [-2.16, 2.16, 14.47], [-0.0, 2.16, 16.0], [0.0, 6.48, 16.0], [-0.0, 0.0, 17.52], [0.0, 4.32, 17.52], [-10.8, -0.0, 19.05], [-2.16, 4.32, 19.05], [-2.16, 6.48, 20.58], [-2.16, 2.16, 20.58], [0.0, 2.16, 22.11], [0.0, 6.48, 22.11], [-0.0, 0.0, 23.64], [0.0, 4.32, 23.64], [-10.81, -0.02, 25.16], [-2.12, 4.29, 25.16], [-10.8, -2.15, 26.75], [-10.82, 2.06, 26.81], [-12.88, -2.51, 28.34], [-12.96, 2.12, 28.43], [-0.98, 4.13, 28.93], [-4.33, 4.31, 6.67], [-2.45, -0.0, 6.79], [-6.21, -0.0, 6.79], [-6.49, 2.16, 8.35], [-6.49, 6.48, 8.35], [-4.33, 6.47, 9.9], [-4.33, 2.17, 9.9], [-8.64, -0.0, 11.41], [-4.32, -0.0, 11.41], [-2.16, -0.0, 12.94], [-6.48, -0.0, 12.94], [-2.16, 6.48, 14.47], [-6.48, -2.16, 14.47], [-4.32, 6.48, 16.0], [-4.32, 2.16, 16.0], [-4.32, 4.32, 17.52], [-4.32, 0.0, 17.52], [-2.16, -0.0, 19.05], [-6.48, 0.0, 19.05], [-6.48, 2.16, 20.58], [-6.48, 6.48, 20.58], [-4.32, 6.48, 22.11], [-4.32, 2.16, 22.11], [-4.32, 4.32, 23.64], [-4.32, 0.0, 23.64], [-2.15, -0.06, 25.15], [-6.49, 0.07, 25.09], [-2.08, 6.45, 26.74], [-2.01, 2.09, 26.68], [-4.41, 6.29, 28.0], [-4.36, 2.55, 27.93], [-4.27, 0.1, 28.2], [-2.76, 6.68, 48.93], [-1.2, 4.1, 49.33], [-1.52, 7.1, 49.06], [-0.39, 6.27, 48.87], [-10.06, 0.24, 48.14], [-0.47, 4.91, 48.51], [-11.27, 2.59, 47.85], [-4.45, 6.71, 47.65], [-9.0, 0.65, 47.5], [-12.72, 0.18, 47.44], [-8.84, 2.05, 47.32], [-7.75, 2.82, 46.98], [-7.97, -0.12, 46.91], [-4.29, 4.65, 46.63], [-6.53, -1.94, 46.68], [-3.01, 7.2, 45.91], [-3.16, 4.26, 46.03], [-2.14, 5.04, 45.54], [-11.3, 2.58, 45.57], [-1.99, 6.42, 45.38], [-12.63, 0.23, 45.19], [-6.2, 4.78, 45.21], [-10.33, 2.15, 44.79], [-0.93, 6.86, 44.73], [-10.24, 0.76, 44.57], [-9.17, -0.02, 44.16], [-9.39, 2.92, 44.11], [-5.75, -1.9, 43.9], [-7.98, 0.42, 43.78], [-4.35, 4.24, 43.49], [-4.58, -1.47, 43.45], [-3.51, 6.4, 43.01], [-12.74, 0.24, 42.86], [-3.41, 5.01, 42.82], [-1.11, 6.92, 42.45], [-7.59, 2.4, 42.45], [-11.77, 0.68, 42.07], [-2.43, 4.58, 42.05], [-11.68, 2.07, 41.88], [-10.61, 2.85, 41.43], [-10.85, -0.09, 41.38], [-7.16, 4.73, 41.14], [-9.43, 2.42, 41.04], [-5.75, -1.4, 40.79], [-5.97, 4.31, 40.74], [-4.9, 5.08, 40.3], [-1.2, 6.9, 40.13], [-4.81, 6.47, 40.1], [-2.51, 4.55, 39.73], [-8.99, 0.44, 39.73], [-0.21, 6.46, 39.36], [-3.84, 6.92, 39.32], [-0.11, 5.07, 39.17], [-12.01, -0.02, 38.72], [-12.23, 2.92, 38.69], [-8.56, 2.41, 38.42], [-10.83, 0.42, 38.31], [-7.16, 4.24, 38.05], [-7.38, -1.47, 38.01], [-6.31, 6.4, 37.57], [-2.58, 4.56, 37.42], [-6.21, 5.01, 37.38], [-3.91, 6.92, 37.01], [-10.4, 2.4, 37.01], [-1.61, 5.0, 36.63], [-5.23, 4.58, 36.61], [-1.52, 6.39, 36.43], [-0.45, 7.17, 35.99], [-0.69, 4.23, 35.94], [-10.01, 0.48, 35.65], [-12.24, 2.42, 35.57], [-8.58, 2.98, 35.38], [-8.81, 0.04, 35.31], [-7.72, 0.81, 34.93], [-4.03, 6.82, 34.68], [-7.64, 2.2, 34.71], [-5.36, 4.57, 34.3], [-11.82, 0.44, 34.26], [-2.99, 6.4, 33.99], [-6.69, -1.66, 33.91], [-2.88, 5.02, 33.73], [-1.84, 4.25, 33.24], [-1.96, 7.18, 33.47], [-11.46, 2.38, 32.89], [-0.69, 4.64, 32.69], [-10.03, -0.16, 32.58], [-10.24, 2.81, 32.61], [-9.14, 2.03, 32.33], [-5.68, 4.72, 32.0], [-9.03, 0.66, 32.02], [-6.81, -1.57, 31.63], [-0.39, 6.72, 31.65], [-4.64, 5.2, 31.33], [-8.0, 0.29, 31.32], [-4.51, 6.6, 31.26], [-3.39, 7.31, 30.79], [-3.67, 4.48, 30.69], [-2.21, 6.82, 30.57], [-2.76, 2.36, 48.93], [-1.2, -0.22, 49.33], [-1.52, 2.78, 49.06], [-0.39, 1.95, 48.87], [-10.06, 4.56, 48.14], [-0.47, 0.59, 48.51], [-11.27, -1.73, 47.85], [-4.45, 2.39, 47.65], [-9.0, 4.97, 47.5], [-12.72, -4.14, 47.44], [-8.84, -2.27, 47.32], [-7.75, -1.5, 46.98], [-7.97, 4.2, 46.91], [-4.29, 0.33, 46.63], [-6.53, 2.38, 46.68], [-3.01, 2.88, 45.91], [-3.16, -0.06, 46.03], [-2.14, 0.72, 45.54], [-11.3, -1.74, 45.57], [-1.99, 2.1, 45.38], [-12.63, -4.09, 45.19], [-6.2, 0.46, 45.21], [-10.33, -2.18, 44.79], [-0.93, 2.54, 44.73], [-10.24, 5.08, 44.57], [-9.17, 4.31, 44.16], [-9.39, -1.4, 44.11], [-5.75, 2.42, 43.9], [-7.98, 4.74, 43.78], [-4.35, -0.08, 43.49], [-4.58, 2.85, 43.45], [-3.51, 2.08, 43.01], [-12.74, -4.08, 42.86], [-3.41, 0.69, 42.82], [-1.11, 2.6, 42.45], [-7.59, -1.92, 42.45], [-11.77, -3.64, 42.07], [-2.43, 0.26, 42.05], [-11.68, -2.25, 41.88], [-10.61, -1.47, 41.43], [-10.85, 4.23, 41.38], [-7.16, 0.41, 41.14], [-9.43, -1.9, 41.04], [-5.75, 2.92, 40.79], [-5.97, -0.01, 40.74], [-4.9, 0.76, 40.3], [-1.2, 2.57, 40.13], [-4.81, 2.15, 40.1], [-2.51, 0.23, 39.73], [-8.99, 4.76, 39.73], [-0.21, 2.14, 39.36], [-3.84, 2.59, 39.32], [-0.11, 0.75, 39.17], [-12.01, 4.31, 38.72], [-12.23, -1.41, 38.69], [-8.56, -1.91, 38.42], [-10.83, 4.75, 38.31], [-7.16, -0.08, 38.05], [-7.38, 2.85, 38.01], [-6.31, 2.08, 37.57], [-2.58, 0.24, 37.42], [-6.21, 0.69, 37.38], [-3.91, 2.6, 37.01], [-10.4, -1.92, 37.01], [-1.61, 0.68, 36.63], [-5.23, 0.26, 36.61], [-1.52, 2.07, 36.43], [-0.45, 2.85, 35.99], [-0.69, -0.09, 35.94], [-10.0, 4.8, 35.67], [-12.24, -1.9, 35.55], [-8.59, -1.35, 35.37], [-8.8, 4.36, 35.31], [-7.73, 5.14, 34.9], [-4.02, 2.53, 34.68], [-7.65, -2.11, 34.69], [-5.34, 0.25, 34.33], [-11.81, -3.88, 34.28], [-3.0, 2.1, 33.97], [-6.67, 2.64, 33.93], [-2.87, 0.7, 33.79], [-1.83, -0.09, 33.33], [-2.02, 2.86, 33.34], [-11.44, -2.01, 32.78], [-0.7, 0.31, 32.74], [-10.02, 4.2, 32.66], [-10.23, -1.54, 32.48], [-9.14, -2.32, 32.1], [-5.48, 0.46, 32.07], [-9.11, 4.93, 31.89], [-6.81, 2.56, 31.64], [-0.41, 2.27, 31.65], [-4.46, 0.88, 31.34], [-8.24, 4.41, 31.05], [-4.31, 2.27, 31.24], [-3.36, 3.15, 30.7], [-3.6, 0.07, 30.62], [-2.11, 2.81, 30.33]], "relaxed_positions_A": [[-8.65, -0.01, 6.67], [-6.77, 4.32, 6.79], [-10.53, 4.32, 6.79], [-10.81, -2.16, 8.35], [-10.81, 2.16, 8.35], [-8.65, 2.15, 9.9], [-8.65, -2.15, 9.9], [-12.96, 4.32, 11.41], [-8.64, 4.32, 11.41], [-6.48, 4.32, 12.94], [-10.8, 4.32, 12.94], [-6.48, 2.16, 14.47], [-10.8, 2.16, 14.47], [-8.64, 2.16, 16.0], [-8.64, -2.16, 16.0], [-8.64, 0.0, 17.52], [-8.64, 4.32, 17.52], [-6.48, 4.32, 19.05], [-10.8, 4.32, 19.05], [-10.8, -2.16, 20.58], [-10.8, 2.16, 20.58], [-8.64, 2.16, 22.11], [-8.64, -2.16, 22.11], [-8.64, 0.0, 23.64], [-8.64, 4.32, 23.64], [-6.51, 4.41, 25.1], [-10.8, 4.27, 25.24], [-6.63, 2.27, 26.6], [-6.62, -2.07, 26.6], [-8.59, 1.99, 28.36], [-8.61, -1.74, 28.33], [-8.59, 4.45, 28.78], [-0.01, 8.64, 6.67], [-11.09, -0.0, 6.79], [-1.88, 4.32, 6.79], [-2.16, 6.48, 8.35], [-2.17, 2.16, 8.35], [-0.0, 2.15, 9.9], [-0.01, 6.5, 9.9], [-4.32, 4.32, 11.41], [-12.96, 0.0, 11.41], [-10.8, 0.0, 12.94], [-2.16, 4.32, 12.94], [-10.8, -2.16, 14.47], [-2.16, 2.16, 14.47], [0.0, 2.16, 16.0], [0.0, 6.48, 16.0], [0.0, 0.0, 17.52], [0.0, 4.32, 17.52], [-10.8, 0.0, 19.05], [-2.16, 4.32, 19.05], [-2.16, 6.48, 20.58], [-2.16, 2.16, 20.58], [0.0, 2.16, 22.11], [0.0, 6.48, 22.11], [0.0, 0.0, 23.64], [0.0, 4.32, 23.64], [-10.8, -0.03, 25.18], [-2.11, 4.3, 25.17], [-10.78, -2.15, 26.76], [-10.79, 2.06, 26.8], [-12.87, -2.55, 28.36], [-12.94, 2.09, 28.44], [-0.98, 4.1, 28.88], [-4.33, 4.31, 6.67], [-2.45, -0.0, 6.79], [-6.21, -0.0, 6.79], [-6.49, 2.16, 8.35], [-6.49, 6.48, 8.35], [-4.33, 6.47, 9.9], [-4.33, 2.17, 9.9], [-8.64, 0.0, 11.41], [-4.32, 0.0, 11.41], [-2.16, 0.0, 12.94], [-6.48, 0.0, 12.94], [-2.16, 6.48, 14.47], [-6.48, -2.16, 14.47], [-4.32, 6.48, 16.0], [-4.32, 2.16, 16.0], [-4.32, 4.32, 17.52], [-4.32, 0.0, 17.52], [-2.16, 0.0, 19.05], [-6.48, 0.0, 19.05], [-6.48, 2.16, 20.58], [-6.48, 6.48, 20.58], [-4.32, 6.48, 22.11], [-4.32, 2.16, 22.11], [-4.32, 4.32, 23.64], [-4.32, 0.0, 23.64], [-2.15, -0.07, 25.17], [-6.48, 0.09, 25.11], [-2.08, 6.44, 26.75], [-1.99, 2.09, 26.65], [-4.41, 6.28, 28.02], [-4.34, 2.58, 27.93], [-4.23, 0.12, 28.17], [-2.8, 6.67, 48.91], [-1.24, 4.1, 49.31], [-1.56, 7.09, 49.05], [-0.42, 6.27, 48.85], [-10.09, 0.24, 48.13], [-0.5, 4.9, 48.5], [-11.3, 2.59, 47.83], [-4.48, 6.71, 47.63], [-9.03, 0.65, 47.49], [-12.76, 0.18, 47.43], [-8.88, 2.04, 47.31], [-7.79, 2.82, 46.96], [-8.01, -0.12, 46.89], [-4.33, 4.65, 46.61], [-6.56, -1.95, 46.67], [-3.04, 7.19, 45.9], [-3.19, 4.26, 46.02], [-2.17, 5.03, 45.52], [-11.33, 2.57, 45.55], [-2.02, 6.42, 45.36], [-12.66, 0.22, 45.18], [-6.24, 4.78, 45.2], [-10.36, 2.14, 44.78], [-0.96, 6.85, 44.72], [-10.28, 0.75, 44.56], [-9.2, -0.02, 44.15], [-9.42, 2.91, 44.1], [-5.78, -1.91, 43.88], [-8.02, 0.42, 43.76], [-4.39, 4.23, 43.48], [-4.61, -1.48, 43.44], [-3.54, 6.4, 43.0], [-12.78, 0.24, 42.84], [-3.44, 5.01, 42.8], [-1.14, 6.92, 42.43], [-7.63, 2.39, 42.43], [-11.81, 0.68, 42.06], [-2.46, 4.58, 42.03], [-11.71, 2.07, 41.86], [-10.65, 2.84, 41.42], [-10.88, -0.09, 41.36], [-7.19, 4.73, 41.12], [-9.46, 2.42, 41.03], [-5.78, -1.41, 40.78], [-6.0, 4.3, 40.73], [-4.93, 5.08, 40.29], [-1.23, 6.89, 40.11], [-4.85, 6.47, 40.09], [-2.54, 4.55, 39.72], [-9.03, 0.44, 39.71], [-0.24, 6.46, 39.34], [-3.88, 6.91, 39.31], [-0.14, 5.07, 39.15], [-12.04, -0.02, 38.71], [-12.26, 2.91, 38.67], [-8.59, 2.41, 38.41], [-10.86, 0.42, 38.3], [-7.19, 4.23, 38.03], [-7.41, -1.48, 38.0], [-6.34, 6.4, 37.55], [-2.61, 4.56, 37.4], [-6.25, 5.01, 37.36], [-3.94, 6.92, 36.99], [-10.43, 2.39, 36.99], [-1.65, 5.0, 36.62], [-5.26, 4.58, 36.59], [-1.55, 6.39, 36.42], [-0.49, 7.16, 35.98], [-0.72, 4.23, 35.92], [-10.03, 0.47, 35.65], [-12.27, 2.41, 35.57], [-8.6, 2.97, 35.38], [-8.83, 0.03, 35.31], [-7.74, 0.81, 34.93], [-4.05, 6.83, 34.67], [-7.66, 2.2, 34.7], [-5.37, 4.57, 34.27], [-11.85, 0.44, 34.25], [-3.0, 6.4, 33.98], [-6.71, -1.66, 33.89], [-2.89, 5.02, 33.73], [-1.85, 4.25, 33.24], [-1.96, 7.18, 33.48], [-11.48, 2.39, 32.91], [-0.7, 4.65, 32.69], [-10.06, -0.14, 32.63], [-10.26, 2.82, 32.64], [-9.16, 2.04, 32.36], [-5.69, 4.71, 32.0], [-9.05, 0.67, 32.07], [-6.83, -1.59, 31.59], [-0.4, 6.72, 31.62], [-4.64, 5.19, 31.32], [-8.02, 0.3, 31.37], [-4.53, 6.6, 31.28], [-3.41, 7.31, 30.79], [-3.68, 4.48, 30.69], [-2.23, 6.81, 30.58], [-2.8, 2.35, 48.91], [-1.24, -0.22, 49.31], [-1.56, 2.77, 49.05], [-0.42, 1.95, 48.85], [-10.09, 4.56, 48.13], [-0.5, 0.58, 48.5], [-11.3, -1.73, 47.83], [-4.48, 2.39, 47.63], [-9.03, 4.97, 47.49], [-12.76, -4.14, 47.43], [-8.88, -2.28, 47.31], [-7.79, -1.5, 46.96], [-8.01, 4.2, 46.89], [-4.33, 0.33, 46.61], [-6.56, 2.37, 46.67], [-3.04, 2.87, 45.9], [-3.19, -0.06, 46.02], [-2.17, 0.71, 45.52], [-11.33, -1.75, 45.55], [-2.02, 2.1, 45.36], [-12.66, -4.1, 45.18], [-6.24, 0.45, 45.2], [-10.36, -2.18, 44.78], [-0.96, 2.53, 44.72], [-10.28, 5.08, 44.56], [-9.2, 4.3, 44.15], [-9.42, -1.41, 44.1], [-5.78, 2.41, 43.88], [-8.02, 4.74, 43.76], [-4.39, -0.09, 43.48], [-4.61, 2.85, 43.44], [-3.54, 2.08, 43.0], [-12.78, -4.08, 42.84], [-3.44, 0.69, 42.8], [-1.14, 2.6, 42.43], [-7.63, -1.93, 42.43], [-11.81, -3.64, 42.06], [-2.46, 0.26, 42.03], [-11.71, -2.25, 41.86], [-10.65, -1.48, 41.42], [-10.88, 4.23, 41.36], [-7.19, 0.41, 41.12], [-9.46, -1.9, 41.03], [-5.78, 2.91, 40.78], [-6.0, -0.02, 40.73], [-4.93, 0.76, 40.29], [-1.23, 2.57, 40.11], [-4.85, 2.15, 40.09], [-2.54, 0.23, 39.72], [-9.03, 4.76, 39.71], [-0.24, 2.14, 39.34], [-3.88, 2.59, 39.31], [-0.14, 0.75, 39.15], [-12.04, 4.3, 38.71], [-12.26, -1.41, 38.67], [-8.59, -1.92, 38.41], [-10.86, 4.74, 38.3], [-7.19, -0.09, 38.03], [-7.41, 2.85, 38.0], [-6.34, 2.08, 37.55], [-2.61, 0.24, 37.4], [-6.25, 0.69, 37.36], [-3.94, 2.6, 36.99], [-10.43, -1.93, 36.99], [-1.65, 0.68, 36.62], [-5.26, 0.26, 36.59], [-1.55, 2.07, 36.42], [-0.49, 2.84, 35.98], [-0.72, -0.09, 35.92], [-10.02, 4.79, 35.67], [-12.27, -1.91, 35.55], [-8.61, -1.36, 35.36], [-8.82, 4.36, 35.3], [-7.74, 5.13, 34.89], [-4.03, 2.54, 34.67], [-7.67, -2.12, 34.68], [-5.36, 0.24, 34.29], [-11.83, -3.88, 34.27], [-3.01, 2.1, 33.96], [-6.69, 2.64, 33.92], [-2.89, 0.7, 33.78], [-1.84, -0.08, 33.33], [-2.02, 2.86, 33.34], [-11.46, -2.0, 32.81], [-0.71, 0.33, 32.74], [-10.04, 4.21, 32.68], [-10.25, -1.53, 32.52], [-9.15, -2.3, 32.14], [-5.49, 0.45, 32.05], [-9.12, 4.94, 31.92], [-6.84, 2.55, 31.62], [-0.42, 2.28, 31.63], [-4.47, 0.88, 31.32], [-8.25, 4.43, 31.08], [-4.33, 2.27, 31.23], [-3.37, 3.14, 30.68], [-3.61, 0.07, 30.61], [-2.12, 2.81, 30.34]], "largest_force_eV_per_A": 0.045}, "notes_on_the_results": {"warnings": ["CdSe's bare levels, and so the dipole, are those of its partly filled plane, and may be far from a real surface's. So may the line-up, where the crystals hardly bond.", "CaB₂O₄'s bare levels, and so the dipole, are those of its partly filled plane, and may be far from a real surface's. So may the line-up, where the crystals hardly bond.", "The joined cell has rearranged, moving an atom of Cd in CdSe by 1.6 Å, and another search could end elsewhere.", "Alone, the slab of CdSe has rearranged, moving an atom of Cd by 1.4 Å, much as in the joined cell. Its bare levels are that slab's, and the work is measured against it."]}, "run_times": ["structure search with the learned potential PET-MAD and D3 (292 atoms): 1,437 s on 16 vCPUs (AMD EPYC).", "r²SCAN+rVV10 potentials and edges of a bulk crystal in our DFT code, 2 runs (2 to 28 atoms): 6 to 9 s each on 16 vCPUs (AMD EPYC, Intel Xeon).", "HSE06 band edges of a bulk crystal in our DFT code (2 atoms): 11 s on 16 vCPUs (Intel Xeon).", "HSE06 band edges of a bulk crystal in our DFT code (28 atoms): 10 s on 60 vCPUs (AMD EPYC).", "r²SCAN+rVV10 relaxation of a slab in our DFT code, 5 runs (96 to 292 atoms): 83 to 1,486 s each on 16 vCPUs (AMD EPYC, Intel Xeon).", "r²SCAN+rVV10 single point of a slab in our DFT code, 2 runs (292 atoms): 422 to 506 s each on 60 vCPUs (AMD EPYC, Intel Xeon).", "r²SCAN+rVV10 single point of a slab in our DFT code, 3 runs (96 to 196 atoms): 118 to 243 s each on 16 vCPUs (AMD EPYC, Intel Xeon)."]}